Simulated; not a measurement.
{"material": "Fm-3m GeTe(111) on P6₃mc ZnS(10-10) [4H polytype]", "family": "junctions of semiconductors and insulators", "design": {"substrate": "ZnS P6_3mc", "film": "GeTe Fm-3m", "fit": 1}, "method": "One abrupt interface between two stoichiometric slabs in vacuum, at 0 K, with the film strained to the substrate. Indices are on the axes of each space group's standard setting. Each crystal was relaxed beforehand in r²SCAN+rVV10 in VASP. The learned potential PET-MAD ranked its faces and endings, and with D3 chose the arrangement, and but for magnetic metals and some other magnets set the film's thinning and inner displacements and each slab's far face, which DFT holds as they are. r²SCAN+rVV10 in our DFT code (PAW, 480 eV, dipole correction) relaxed up to 6 Å on each side of the interface, and the same atoms of each slab alone, for up to three pairs of endings. The values are those of the pair with the highest work of separation less the cost of its two cuts, which is the potential's less what the bare slabs gain in DFT. Band edges are those of the unstrained bulk crystals in HSE06, plus any spin–orbit shift from r²SCAN in VASP, lined up by the atoms' potentials in each slab's middle, and followed to the interface along any field there.", "check_against_measurements": {"summary": "The valence offsets were compared with published measurements on 103 pairs, whatever face was measured, and the conduction offsets on 40, many of them derived from measured gaps. They were 0.91 and 0.93 eV off (root mean square). Half of the valence offsets were within 0.38 eV, but 19 missed by over 1 eV, and the worst by 3.9 eV. Sorted afterwards, those with a face that is said to be made neutral by a partly filled plane, or with a warning of a field, did no better than predicting no change, and those with a gap of over 6 eV were about 1.2 eV off. The work and the dipole are unchecked. About a fifth of the library was added after this comparison: most of its magnets, ordered alloys and semimetals, every crystal of over 24 atoms, and those with Pr, Nd or a noble gas.", "properties": {"valence offset": {"bar": "missed, with a mean error in a change of 0.92 eV, against a bar of 0.35 and 1.76 for predicting no change", "least_change_taken_as_resolved": "0.95 eV"}, "conduction offset": {"bar": "missed, with a mean error in a change of 0.70 eV, against a bar of 0.35 and 1.42 for predicting no change", "least_change_taken_as_resolved": "0.95 eV"}}}, "known_limit": "Our DFT code often warns that a k-mesh, which is shifted off Γ, lacks the crystal's symmetry. For 107 bulk crystals with that warning, the HSE06 gaps were within 0.1 eV of VASP's. Its effect on the slabs is untested.", "warnings": ["Spin–orbit coupling may close or invert GeTe's gap, which these edges don't allow for, so they may be out by a few tenths of an eV.", "Nothing tests how far the two crystals would react in time, or whether this interface could be grown. Other faces, endings or oxygen contents can give very different values."], "caution": "Some of these results are doubtful; see the notes after them.", "substrate": {"formula": "ZnS", "space_group": "P6_3mc", "lattice_lengths_A": [3.796, 3.796, 12.425], "face": "(10-10)", "cells_in_the_ending": 1, "outer_planes_before_relaxing": "ZnS, Zn₂S₂ at 1.1 Å, ZnS at 2.2 Å", "on_the_relaxed_bare_face": "each element's outermost atom lies at a depth of 0.0 Å for S and 0.7 Å for Zn", "hse06_gap_eV": 3.44, "r2scan_rvv10_gap_without_spin_orbit_coupling_eV": 2.73, "spin_orbit_coupling_included": true, "bare_ionisation_energy_eV": 6.83, "bare_electron_affinity_eV": 3.39}, "film": {"formula": "GeTe", "space_group": "Fm-3m", "lattice_lengths_A": [5.945, 5.945, 5.945], "face": "(111)", "cells_in_the_ending": 2, "outer_planes_before_relaxing": "Ge, Te₂ at 1.7 Å", "on_the_relaxed_bare_face": "each element's outermost atom lies at a depth of 0.0 Å for Ge and 1.3 Å for Te", "note": "The lattice lengths are the unstrained crystal's, and the bare levels the strained film's.", "hse06_gap_eV": 0.28, "r2scan_rvv10_gap_without_spin_orbit_coupling_eV": 0.12, "spin_orbit_coupling_included": true, "bare_ionisation_energy_eV": 4.47, "bare_electron_affinity_eV": 4.19}, "fit": "6 cells of GeTe(111) on 2 of ZnS(10-10), with [1-21] along [1-210], in 94.3 Å² and 180 atoms; the film is strained by +4.3% and −1.5% in the plane and −1.0% along its normal", "values": {"valence_offset_eV": 1.7, "conduction_offset_eV": -1.46, "work_of_separation_J_per_m2": 0.44, "shortest_distance_across_A": 2.42, "interface_dipole_eV": -0.66, "alignment": "straddling (type I), with the lower conduction edge in GeTe and the higher valence edge in GeTe"}, "standard_errors": {}, "definitions": {"valence_offset_eV": "The film's valence edge less the substrate's.", "conduction_offset_eV": "The film's conduction edge less the substrate's.", "work_of_separation_J_per_m2": "The energy to part the interface into two relaxed slabs, with the film still strained.", "shortest_distance_across_A": "The shortest distance between an atom of the substrate and one of the film.", "interface_dipole_eV": "How far joining raises the film's levels against the substrate's, from where a common vacuum level puts them."}, "search": ["the learned potential PET-MAD, with D3's dispersion, relaxed 32 placings, and has a work of separation of 0.49 J/m² for this one", "ZnS ends, before relaxing and in one cell of its face, in ZnS, Zn₂S₂ at 1.1 Å, ZnS at 2.2 Å", "GeTe(111) is made neutral by a partly filled outer plane, and ends, before relaxing and in 2 cells of its face, in Ge, Te₂ at 1.7 Å", "this ZnS is the 4H polytype, with four planes of anions to a repeat"], "other_endings": [], "bonding": "shortest distance across 2.42 Å (Ge–Zn, the film's atom first); contacts within 1.17 times their covalent radii and 0.7 Å of both atoms' shortest: Ge–Zn 2.1 per nm² at 2.42–2.60 Å, Ge–S 1.1 per nm² at 2.45 Å", "structure": {"cell_A": [[7.592, 0.0, 0.0], [0.0, 12.425, 0.0], [0.0, 0.0, 57.6]], "symbols": "Zn S Zn Zn S S Zn S Zn S Zn Zn S S Zn S Zn S Zn Zn S S Zn S Zn S Zn Zn S S Zn S Zn S Zn Zn S S Zn S Zn S Zn Zn S S Zn S Zn S Zn Zn S S Zn S Zn S Zn Zn S S Zn S Zn S Zn Zn S S Zn S Zn S Zn Zn S S Zn S Zn S Zn Zn S S Zn S Zn S Zn Zn S S Zn S Ge Te Te Ge Ge Te Te Ge Ge Te Te Ge Ge Te Te Ge Ge Te Te Ge Ge Te Te Ge Ge Te Te Ge Ge Te Te Ge Ge Te Te Ge Ge Te Te Ge Ge Te Te Ge Ge Te Te Ge Ge Te Te Ge Ge Te Te Ge Ge Te Te Ge Ge Te Te Ge Ge Te Te Ge Ge Te Te Ge Ge Te Te Ge Ge Te Te Ge Ge Te Te Ge", "substrate_atoms": 96, "positions_from_the_learned_potential_A": [[7.59, 2.66, 7.5], [7.59, 0.62, 6.82], [1.89, 12.23, 7.88], [1.89, 6.01, 8.62], [1.9, 9.95, 7.95], [1.9, 3.84, 8.04], [3.79, 9.54, 9.09], [3.79, 7.03, 9.2], [1.9, 2.98, 10.33], [1.9, 0.69, 10.2], [7.59, 12.41, 11.35], [0.0, 6.2, 11.41], [7.59, 10.08, 11.37], [7.59, 3.87, 11.34], [1.9, 9.32, 12.45], [1.9, 6.99, 12.45], [0.0, 3.11, 13.55], [0.0, 0.78, 13.55], [1.9, 12.42, 14.64], [1.9, 6.21, 14.64], [1.9, 10.1, 14.64], [1.9, 3.89, 14.64], [3.8, 9.32, 15.74], [3.8, 6.99, 15.74], [1.9, 3.11, 16.83], [1.9, 0.78, 16.83], [0.0, 12.42, 17.93], [0.0, 6.21, 17.93], [0.0, 10.1, 17.93], [0.0, 3.89, 17.93], [1.9, 9.32, 19.03], [1.9, 6.99, 19.03], [0.0, 3.11, 20.12], [0.0, 0.78, 20.12], [1.91, 0.0, 21.2], [1.9, 6.18, 21.2], [1.91, 10.1, 21.22], [1.9, 3.86, 21.22], [3.83, 9.31, 22.23], [3.81, 7.0, 22.23], [1.87, 3.22, 23.48], [1.88, 0.79, 23.41], [7.55, 12.27, 24.08], [7.46, 5.98, 24.46], [0.08, 10.05, 24.55], [0.01, 3.73, 24.68], [2.06, 9.1, 25.37], [1.88, 6.81, 25.34], [3.8, 2.66, 7.5], [3.79, 0.62, 6.82], [5.69, 12.23, 7.88], [5.69, 6.01, 8.62], [5.69, 9.95, 7.95], [5.69, 3.84, 8.04], [7.59, 9.54, 9.09], [7.59, 7.03, 9.2], [5.69, 2.98, 10.33], [5.69, 0.69, 10.2], [3.79, 12.41, 11.35], [3.8, 6.2, 11.41], [3.8, 10.08, 11.37], [3.8, 3.87, 11.34], [5.69, 9.32, 12.45], [5.69, 6.99, 12.45], [3.8, 3.11, 13.55], [3.8, 0.78, 13.55], [5.69, 12.42, 14.64], [5.69, 6.21, 14.64], [5.69, 10.1, 14.64], [5.69, 3.89, 14.64], [7.59, 9.32, 15.74], [7.59, 6.99, 15.74], [5.69, 3.11, 16.83], [5.69, 0.78, 16.83], [3.8, 12.42, 17.93], [3.8, 6.21, 17.93], [3.8, 10.1, 17.93], [3.8, 3.89, 17.93], [5.69, 9.32, 19.03], [5.69, 6.99, 19.03], [3.8, 3.11, 20.12], [3.8, 0.78, 20.12], [5.68, 0.02, 21.24], [5.71, 6.16, 21.18], [5.75, 10.12, 21.22], [5.7, 3.84, 21.24], [0.03, 9.25, 22.28], [7.59, 6.94, 22.3], [5.73, 3.16, 23.51], [5.6, 0.76, 23.5], [3.68, 0.07, 24.68], [3.92, 6.07, 24.35], [3.88, 10.14, 24.44], [3.8, 3.79, 24.57], [5.73, 8.98, 25.1], [5.68, 6.86, 25.63], [5.56, 9.06, 50.78], [4.3, 6.99, 49.41], [0.34, 9.06, 49.35], [6.78, 6.99, 47.83], [3.01, 9.05, 47.29], [5.32, 9.06, 45.72], [1.66, 6.98, 45.84], [0.29, 9.06, 44.07], [4.08, 11.13, 44.07], [6.61, 6.98, 42.37], [2.82, 9.06, 42.37], [1.55, 6.98, 40.67], [5.35, 9.06, 40.67], [0.29, 9.06, 38.97], [4.08, 11.13, 38.97], [2.82, 9.06, 37.28], [6.61, 6.98, 37.28], [1.55, 6.98, 35.58], [5.35, 9.06, 35.58], [4.08, 6.98, 33.88], [0.29, 9.06, 33.88], [2.83, 9.08, 32.23], [6.47, 6.97, 32.17], [5.2, 9.06, 30.76], [1.39, 6.89, 30.28], [3.81, 7.06, 28.74], [0.14, 9.04, 28.81], [2.56, 9.16, 27.71], [5.56, 0.78, 50.78], [4.3, 11.13, 49.41], [0.34, 0.78, 49.35], [6.78, 11.13, 47.83], [3.01, 0.77, 47.29], [5.32, 0.77, 45.72], [1.66, 11.13, 45.84], [0.29, 0.77, 44.07], [4.08, 2.84, 44.07], [6.61, 11.13, 42.37], [2.82, 0.77, 42.37], [1.55, 11.13, 40.67], [5.35, 0.77, 40.67], [0.29, 0.77, 38.97], [4.08, 2.84, 38.97], [2.82, 0.77, 37.28], [6.61, 11.13, 37.28], [1.55, 11.13, 35.58], [5.35, 0.77, 35.58], [4.08, 11.13, 33.88], [0.29, 0.77, 33.88], [2.87, 0.78, 32.23], [6.59, 11.08, 32.16], [5.05, 0.93, 30.55], [1.3, 11.18, 30.22], [4.11, 11.09, 28.67], [0.55, 0.71, 28.17], [3.05, 0.63, 27.14], [5.56, 4.92, 50.78], [4.3, 2.85, 49.41], [0.34, 4.92, 49.35], [6.78, 2.85, 47.83], [3.01, 4.91, 47.29], [5.32, 4.92, 45.72], [1.66, 2.84, 45.84], [0.29, 4.91, 44.07], [4.08, 6.98, 44.07], [6.61, 2.84, 42.37], [2.82, 4.91, 42.37], [1.55, 2.84, 40.67], [5.35, 4.91, 40.67], [0.29, 4.91, 38.97], [4.08, 6.98, 38.97], [2.82, 4.91, 37.28], [6.61, 2.84, 37.28], [1.55, 2.84, 35.58], [5.35, 4.91, 35.58], [4.08, 2.84, 33.88], [0.29, 4.91, 33.88], [2.8, 4.88, 32.19], [6.5, 2.85, 32.1], [5.24, 4.92, 30.69], [1.49, 2.85, 29.96], [4.03, 2.71, 28.55], [0.19, 4.94, 28.65], [2.49, 5.17, 27.07]], "relaxed_positions_A": [[7.59, 2.66, 7.5], [7.59, 0.62, 6.82], [1.89, 12.23, 7.88], [1.89, 6.01, 8.62], [1.9, 9.95, 7.95], [1.9, 3.84, 8.04], [3.79, 9.54, 9.09], [3.79, 7.03, 9.2], [1.9, 2.98, 10.33], [1.9, 0.69, 10.2], [7.59, 12.41, 11.35], [0.0, 6.2, 11.41], [7.59, 10.08, 11.37], [7.59, 3.87, 11.34], [1.9, 9.32, 12.45], [1.9, 6.99, 12.45], [0.0, 3.11, 13.55], [0.0, 0.78, 13.55], [1.9, 12.42, 14.64], [1.9, 6.21, 14.64], [1.9, 10.1, 14.64], [1.9, 3.89, 14.64], [3.8, 9.32, 15.74], [3.8, 6.99, 15.74], [1.9, 3.11, 16.83], [1.9, 0.78, 16.83], [0.0, 12.42, 17.93], [0.0, 6.21, 17.93], [0.0, 10.1, 17.93], [0.0, 3.89, 17.93], [1.9, 9.32, 19.03], [1.9, 6.99, 19.03], [0.0, 3.11, 20.12], [0.0, 0.78, 20.12], [1.91, 0.01, 21.21], [1.9, 6.18, 21.21], [1.91, 10.1, 21.22], [1.9, 3.87, 21.22], [3.83, 9.31, 22.23], [3.82, 6.99, 22.24], [1.86, 3.22, 23.48], [1.88, 0.8, 23.42], [7.55, 12.29, 24.12], [7.47, 5.99, 24.47], [0.07, 10.05, 24.56], [-0.0, 3.73, 24.67], [2.04, 9.09, 25.36], [1.89, 6.8, 25.36], [3.8, 2.66, 7.5], [3.79, 0.62, 6.82], [5.69, 12.23, 7.88], [5.69, 6.01, 8.62], [5.69, 9.95, 7.95], [5.69, 3.84, 8.04], [7.59, 9.54, 9.09], [7.59, 7.03, 9.2], [5.69, 2.98, 10.33], [5.69, 0.69, 10.2], [3.79, 12.41, 11.35], [3.8, 6.2, 11.41], [3.8, 10.08, 11.37], [3.8, 3.87, 11.34], [5.69, 9.32, 12.45], [5.69, 6.99, 12.45], [3.8, 3.11, 13.55], [3.8, 0.78, 13.55], [5.69, 12.42, 14.64], [5.69, 6.21, 14.64], [5.69, 10.1, 14.64], [5.69, 3.89, 14.64], [7.59, 9.32, 15.74], [7.59, 6.99, 15.74], [5.69, 3.11, 16.83], [5.69, 0.78, 16.83], [3.8, 12.42, 17.93], [3.8, 6.21, 17.93], [3.8, 10.1, 17.93], [3.8, 3.89, 17.93], [5.69, 9.32, 19.03], [5.69, 6.99, 19.03], [3.8, 3.11, 20.12], [3.8, 0.78, 20.12], [5.68, 0.03, 21.25], [5.71, 6.16, 21.19], [5.74, 10.12, 21.22], [5.7, 3.84, 21.24], [0.03, 9.25, 22.29], [7.59, 6.94, 22.3], [5.72, 3.16, 23.51], [5.59, 0.76, 23.51], [3.68, 0.07, 24.69], [3.92, 6.06, 24.37], [3.87, 10.14, 24.44], [3.79, 3.78, 24.58], [5.72, 8.99, 25.11], [5.69, 6.86, 25.64], [5.54, 9.06, 50.69], [4.28, 6.99, 49.32], [0.32, 9.06, 49.26], [6.77, 6.99, 47.74], [2.99, 9.05, 47.2], [5.3, 9.06, 45.63], [1.65, 6.98, 45.76], [0.27, 9.05, 43.98], [4.07, 11.13, 43.98], [6.6, 6.98, 42.28], [2.8, 9.05, 42.28], [1.54, 6.98, 40.59], [5.33, 9.05, 40.59], [0.27, 9.05, 38.89], [4.07, 11.13, 38.89], [2.8, 9.05, 37.19], [6.6, 6.98, 37.19], [1.54, 6.98, 35.49], [5.33, 9.05, 35.49], [4.07, 6.98, 33.79], [0.27, 9.05, 33.79], [2.79, 9.08, 32.15], [6.49, 6.95, 32.12], [5.22, 9.06, 30.72], [1.39, 6.87, 30.25], [3.81, 7.04, 28.73], [0.12, 9.04, 28.78], [2.56, 9.16, 27.72], [5.54, 0.78, 50.69], [4.28, 11.13, 49.32], [0.32, 0.78, 49.26], [6.77, 11.13, 47.74], [2.99, 0.77, 47.2], [5.3, 0.77, 45.63], [1.65, 11.12, 45.76], [0.27, 0.77, 43.98], [4.07, 2.84, 43.98], [6.6, 11.13, 42.28], [2.8, 0.77, 42.28], [1.54, 11.13, 40.59], [5.33, 0.77, 40.59], [0.27, 0.77, 38.89], [4.07, 2.84, 38.89], [2.8, 0.77, 37.19], [6.6, 11.13, 37.19], [1.54, 11.13, 35.49], [5.33, 0.77, 35.49], [4.07, 11.13, 33.79], [0.27, 0.77, 33.79], [2.82, 0.77, 32.16], [6.59, 11.14, 32.07], [5.03, 0.94, 30.54], [1.31, 11.17, 30.17], [4.1, 11.09, 28.72], [0.57, 0.69, 28.12], [3.07, 0.64, 27.16], [5.54, 4.92, 50.69], [4.28, 2.85, 49.32], [0.32, 4.92, 49.26], [6.77, 2.85, 47.74], [2.99, 4.91, 47.2], [5.3, 4.92, 45.63], [1.65, 2.84, 45.76], [0.27, 4.91, 43.98], [4.07, 6.98, 43.98], [6.6, 2.84, 42.28], [2.8, 4.91, 42.28], [1.54, 2.84, 40.59], [5.33, 4.91, 40.59], [0.27, 4.91, 38.89], [4.07, 6.98, 38.89], [2.8, 4.91, 37.19], [6.6, 2.84, 37.19], [1.54, 2.84, 35.49], [5.33, 4.91, 35.49], [4.07, 2.84, 33.79], [0.27, 4.91, 33.79], [2.8, 4.87, 32.07], [6.53, 2.83, 32.03], [5.25, 4.91, 30.64], [1.51, 2.84, 29.9], [4.06, 2.74, 28.53], [0.19, 4.93, 28.62], [2.49, 5.17, 27.08]], "largest_force_eV_per_A": 0.018}, "notes_on_the_results": {"warnings": ["GeTe's bare levels, and so the dipole, are those of its partly filled plane, and may be far from a real surface's. So may the line-up, where the crystals hardly bond."]}, "run_times": ["structure search with the learned potential PET-MAD and D3 (180 atoms): 421 s on 16 vCPUs (AMD EPYC).", "r²SCAN+rVV10 potentials and edges of a bulk crystal in our DFT code, 2 runs (2 to 8 atoms): 3 to 7 s each on 16 vCPUs (AMD EPYC).", "HSE06 band edges of a bulk crystal in our DFT code, 2 runs (2 to 8 atoms): 5 to 20 s each on 16 vCPUs (AMD EPYC, Intel Xeon).", "r²SCAN+rVV10 relaxation of a slab in our DFT code, 3 runs (84 to 180 atoms): 59 to 681 s each on 16 vCPUs (Intel Xeon).", "r²SCAN+rVV10 single point of a slab in our DFT code, 3 runs (84 to 180 atoms): 54 to 367 s each on 16 vCPUs (AMD EPYC, Intel Xeon)."]}